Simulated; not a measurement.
{"formula": "Ca(BF4)2", "space_group": "C2/m", "property": "lattice thermal conductivity", "of": {"temperature_K": 300}, "method": {"name": "harmonic phonons by finite displacements in r²SCAN+rVV10", "program": "Our DFT code for the forces and phonopy 4.13 for the interpolation, with our own scripts for the force constants and sums", "known_error": "In our tests of r²SCAN, 11 of 136 crystals with a measured structure had an imaginary mode, and in 7 crystals whose lowest mode was at 20i to 73i cm⁻¹, VASP's lay within 9 cm⁻¹ of it."}, "notes": ["Wavevectors q are in the reciprocal axes of the conventional cell.", "The remaining notes are on the crystal's structure and ground state.", "The gap of a halide in r²SCAN+rVV10 is typically 25 to 35% too narrow, by our tests."], "caution": "Some of these results are doubtful; see the notes after them.", "values": {"conductivity_W_per_m_K": null}, "structure": {"cell": {"a": 11.086, "b": 4.85, "c": 4.526, "beta": 108.25}, "sites": [["Ca", "2a", 0, 0, 0], ["B", "4i", 0.3441, 0, 0.3849], ["F", "4i", 0.2116, 0, 0.307], ["F", "4i", 0.3978, 0, 0.7092], ["F", "8j", 0.1165, 0.2635, 0.7371]], "relaxed_in": "r²SCAN+rVV10", "starting_structure": "a guess, made by putting other elements into another crystal's structure, and relaxing or resizing it with learned potentials"}, "ground_state": {"method": "r²SCAN+rVV10", "program": "our DFT code", "energy_above_hull_meV_per_atom": 36, "magnetic_order": "none"}, "notes_on_the_results": {"notes": ["No conductivity was calculated, since the Boltzmann equation needs every phonon to be real.", "There are imaginary modes at 3 of the 6 wavevectors that were calculated. The lowest calculated mode is 86i cm⁻¹ at q = (1, 0, 1/2). It has 50% of its kinetic energy on Ca and 46% on F, and moves the atoms mostly along b. Ca moves furthest. So the crystal would distort at 0 K, unless zero-point motion prevents it. Heat can make such a structure stable, which harmonic phonons can't show.", "The remaining notes are on the crystal's structure and ground state.", "The crystal lies 36 meV per atom above another structure of this formula, in space group Pbca."]}, "run_times": {"this_property": ["Our DFT code, r²SCAN+rVV10 single point, 23 runs (11 atoms, 96 k-points): 9 to 13 s each on 4 vCPUs (AMD EPYC), summing to 4.6 min.", "Our DFT code, r²SCAN+rVV10 single point, 69 runs (22 atoms, 48 k-points): 6 to 11 s each on 16 vCPUs (AMD EPYC), summing to 8.9 min.", "Our DFT code, r²SCAN DFPT permittivity and Born charges with their ground state (11 atoms, 75 k-points, further k-points of its own for the field's response): 10 s on 16 vCPUs (AMD EPYC).", "phonopy, phonon spectrum and thermal properties from given force constants (11 atoms): 7 s on 4 vCPUs (AMD EPYC).", "phonopy, phonon density of states from given force constants (11 atoms): 4 s on 4 vCPUs (AMD EPYC).", "Together these used 2.7 vCPU-hours."]}}